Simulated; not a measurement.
{"material": "amorphous La₆₀Si₄₀ oxide", "family": "silicate, aluminate and oxynitride glasses", "design": {"Al": 0, "Mg": 0, "Sr": 0, "La": 60, "Y": 0, "Sc": 0, "Ta": 0, "Ti": 0, "nitrogen": 0}, "nominal_atomic_percent": {"La": 22.22, "Si": 14.81, "O": 62.96}, "method": "One small cell of this glass, which a learned potential quenched from the melt. r²SCAN in the DFT code relaxed the atoms without spin, in a cell whose volume the potential had set, and HSE06 was run on the result. A gap lies between a cell's highest filled and lowest empty levels at Γ, so tail and defect states count. The formation energy is from the elements' crystals and O₂ and N₂ molecules, with no correction. The quench is many orders of magnitude faster than any real melt's, and the glass has no hydrogen or pores, so a deposited film may be denser or lighter. This composition may crystallise or unmix when it is really melted.", "check_against_measurements": "None of these values has been checked against measurements.", "atoms_in_the_cell": {"La": 18, "O": 51, "Si": 12}, "shows_crystalline_order": false, "formation_energy_ev_per_atom": -3.443, "r2scan_gap_ev": 4.39, "hse06_gap_ev": 5.553, "relaxation": {"converged": true, "steps": 7, "energy_change_ev": -0.127, "largest_force_left_ev_per_angstrom": 0.036}, "structure_from_the_learned_potential": {"cubic_cell_side_angstrom": 10.687, "positions_angstrom": {"La": [[2.186, 7.594, 7.231], [3.279, 9.298, 10.457], [7.055, 2.975, 5.81], [9.523, 9.229, 9.069], [5.863, 10.518, 8.018], [0.545, 5.839, 0.846], [2.83, 7.54, 3.442], [0.895, 1.713, 1.121], [4.305, 3.894, 2.096], [7.017, 6.356, 4.313], [7.71, 2.981, 9.66], [3.786, 2.913, 8.265], [9.397, 5.78, 7.497], [7.46, 10.667, 1.859], [3.741, 0.357, 3.389], [1.196, 3.354, 4.561], [5.873, 6.951, 7.813], [10.505, 10.094, 5.099]], "O": [[8.383, 9.895, 4.148], [2.962, 5.25, 0.726], [1.012, 10.12, 0.13], [4.767, 6.979, 10.63], [0.536, 5.803, 3.27], [9.324, 9.545, 0.889], [9.412, 6.942, 10.329], [8.096, 2.314, 1.561], [6.876, 0.457, 5.983], [8.815, 3.013, 7.453], [0.082, 4.695, 9.169], [0.346, 10.511, 2.676], [3.259, 3.782, 6.071], [3.308, 9.419, 5.201], [2.594, 2.447, 2.59], [10.552, 7.709, 7.731], [5.864, 9.076, 0.966], [7.364, 8.684, 8.483], [4.25, 8.635, 8.266], [7.149, 6.732, 1.147], [3.937, 5.384, 8.737], [3.233, 9.334, 2.071], [10.419, 3.323, 2.39], [0.436, 5.336, 5.848], [0.777, 7.985, 1.723], [9.995, 1.964, 5.344], [1.9, 2.882, 9.905], [4.161, 6.386, 5.805], [5.392, 4.3, 4.5], [8.775, 4.765, 0.971], [7.452, 5.446, 9.438], [6.58, 8.447, 5.599], [1.908, 0.894, 5.123], [0.654, 2.529, 7.59], [0.99, 7.789, 4.963], [7.198, 5.417, 6.456], [6.07, 2.486, 7.856], [2.229, 7.133, 9.797], [10.065, 2.253, 9.941], [8.06, 4.169, 3.555], [1.615, 9.858, 7.128], [4.124, 0.792, 9.894], [5.152, 1.378, 1.719], [5.925, 10.303, 3.709], [3.052, 5.057, 3.806], [3.852, 0.76, 6.965], [9.628, 0.363, 7.375], [9.206, 6.853, 4.883], [5.095, 6.913, 2.6], [6.68, 0.874, 10.263], [5.245, 3.14, 10.539]], "Si": [[0.058, 6.443, 4.672], [5.704, 7.511, 1.215], [9.925, 1.895, 6.969], [3.453, 6.089, 10.099], [0.492, 3.136, 9.132], [2.711, 10.605, 6.202], [6.929, 9.891, 4.928], [8.809, 3.607, 2.238], [3.992, 4.898, 5.153], [5.26, 1.522, 0.114], [8.164, 6.048, 0.078], [0.188, 9.453, 1.423]]}}, "structure_relaxed_by_dft": {"cubic_cell_side_angstrom": 10.687, "positions_angstrom": {"La": [[2.166, 7.546, 7.23], [3.317, 9.285, 10.441], [7.073, 2.954, 5.788], [9.537, 9.254, 9.083], [5.879, 10.493, 7.956], [0.527, 5.854, 0.848], [2.846, 7.561, 3.473], [0.88, 1.704, 1.115], [4.352, 3.9, 2.1], [7.012, 6.38, 4.353], [7.708, 2.996, 9.656], [3.755, 2.888, 8.243], [9.395, 5.794, 7.485], [7.415, 10.635, 1.835], [3.72, 0.366, 3.392], [1.21, 3.392, 4.536], [5.866, 6.918, 7.86], [10.498, 10.12, 5.104]], "O": [[8.387, 9.848, 4.105], [2.948, 5.221, 0.721], [1.054, 10.112, 0.152], [4.77, 6.934, 10.607], [0.489, 5.773, 3.305], [9.362, 9.589, 0.926], [9.426, 6.958, 10.372], [8.038, 2.328, 1.558], [6.932, 0.461, 5.953], [8.82, 3.07, 7.459], [0.089, 4.716, 9.179], [0.436, 10.489, 2.704], [3.257, 3.768, 6.063], [3.287, 9.405, 5.173], [2.588, 2.488, 2.623], [10.561, 7.723, 7.778], [5.808, 9.042, 0.932], [7.393, 8.645, 8.48], [4.279, 8.625, 8.245], [7.156, 6.757, 1.14], [3.892, 5.36, 8.733], [3.239, 9.327, 2.083], [10.376, 3.298, 2.396], [0.536, 5.41, 5.898], [0.793, 7.971, 1.74], [9.973, 2.0, 5.362], [1.894, 2.881, 9.911], [4.194, 6.352, 5.805], [5.377, 4.251, 4.489], [8.777, 4.765, 0.95], [7.455, 5.463, 9.445], [6.551, 8.476, 5.588], [1.907, 0.9, 5.147], [0.656, 2.564, 7.604], [0.953, 7.835, 4.94], [7.191, 5.407, 6.444], [6.056, 2.499, 7.819], [2.24, 7.131, 9.817], [10.057, 2.28, 9.96], [8.024, 4.203, 3.52], [1.611, 9.828, 7.128], [4.135, 0.791, 9.852], [5.116, 1.365, 1.679], [5.937, 10.341, 3.695], [3.05, 5.058, 3.815], [3.856, 0.737, 6.945], [9.628, 0.416, 7.421], [9.209, 6.805, 4.974], [5.09, 6.87, 2.58], [6.685, 0.879, 10.234], [5.243, 3.134, 10.512]], "Si": [[0.066, 6.46, 4.701], [5.684, 7.476, 1.201], [9.926, 1.941, 6.986], [3.438, 6.059, 10.105], [0.488, 3.156, 9.15], [2.703, 10.581, 6.2], [6.945, 9.894, 4.899], [8.774, 3.607, 2.228], [3.997, 4.877, 5.148], [5.258, 1.521, 0.079], [8.167, 6.062, 0.082], [0.225, 9.45, 1.443]]}}, "run_times": ["a learned potential's quench at 7 K/ps in LAMMPS, 4 melts to a run, 4 runs (397 to 402 atoms): 2,289 to 2,707 s each on 4 vCPUs (Intel Xeon).", "a learned potential's quench of 6 small cells in LAMMPS (81 atoms): 216 s on 4 vCPUs (AMD EPYC).", "r²SCAN relaxation, 6 runs (81 atoms): 46 to 167 s each on 16 vCPUs (AMD EPYC, Intel Xeon).", "r²SCAN single point, 6 runs (81 atoms): 10 to 16 s each on 16 vCPUs (AMD EPYC, Intel Xeon).", "HSE06 single point, 6 runs (81 atoms): 19 to 30 s each on 16 vCPUs (AMD EPYC, Intel Xeon)."]}